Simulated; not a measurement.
{"property": "local vibrational modes of a defect", "host": "bixbyite Y₂O₃", "formula": "Y2O3", "defect": "Al on a site of Y paired with N on a site of O", "symbol": "Al_Y–N_O", "charge": "-1", "space_group_of_the_host": "Ia-3", "series": ["Local modes of N on a site of O paired with another defect, in bixbyite Y₂O₃", "Local modes of Al_Y–N_O in bixbyite Y₂O₃, by charge", "Local modes of Al_Y–N_O(-1) across hosts"], "method": "Every value is calculated by DFT, and not measured, in the plane-wave PAW program VASP 6.6.1, and is in the meta-GGA r²SCAN unless it's under another method's name. The cell has 80 sites, on the lattice of r²SCAN in our DFT code, with one mean-value k-point, a cutoff of 500 eV and the PAW files Al, N_GW_new, O_GW_new and Y_sv. Its charge has a uniform background, and its forces no correction for that. Each run began with a rough one in PBEsol, from neutral atoms, whose mismatch in charge can set off a BRMIX warning there. The form and spin that it starts from were the lowest at this charge in HSE06, in a search of many sites, shapes and spins in our DFT code, on an earlier build, in which this charge is stable for some Fermi levels. That leaves out states whose carrier spreads into the host's bands. Such a search misses a lower form in about 4% of cases. r²SCAN relaxed that start, and moved each light atom (Al#2 and N#1) by ±0.02 Å along three axes. The other force constants began as the perfect supercell's in r²SCAN, with guessed springs for new bonds. Those that a local mode needs were then calculated, by further moves along it, until at least 95% of it lay along calculated moves. That analysis is by our own code. To compare methods, the screened hybrid HSE06 and the GGAs PBEsol and RPBE were each set to relax the defect in that cell, and to move it there along the highest of those modes, up to three (only the highest of a degenerate set), allowing for a small change in their shape. All keep that one lattice. Each method's own would change its values. There is no dispersion term, spin–orbit coupling, temperature or zero-point expansion of the lattice.", "lab_check": "For modes of heavier atoms, r²SCAN passed a check against 45 measured lines in semiconductors, with none in an oxide. It found no mode for one. Its harmonic values of the rest were 2.0% off on average and 9% at worst, and its changes between defects in one host were 8% off, with the right sign in 269 of the 270 that were over 3%. HSE06 was about 2% off, and PBEsol and RPBE 3 to 4% too low. Over both H and heavier atoms, 45 isotope shifts were 4.6% off. Most of the measured lines were read in abstracts, reviews and tables, and no mode in a gap of the host's bands was among them.", "known_error": "In 95 defects in oxides, nitrides and other crystals with wide gaps, a cell of about twice this size changed local modes by 0.5% on average and 2.6% at most, but for one that relaxed otherwise. A 2×2×2 k-mesh changed those of about 120 defects by 0.2% on average and 3% at most. Harder PAW files at 950 eV changed 115 defects' modes by 0.5% on average and 7% at most. Moving every atom changed three defects' by at most 0.2%. A mode near a band's edge can count as local in one cell and not in another, and one can be missed if it's weakly localised, above all in a gap, or if it lies mostly on a displaced neighbour. Under 1,000 cm⁻¹ HSE06's values, which come from its forces, are now and then rough. ", "definitions": "A local mode here lies outside the perfect crystal's phonon bands (over 1% above their top, or in a gap and 2.5% clear of them), and has at least 30% of its kinetic energy on the light atoms and their neighbours. The defect's other atoms may have modes of their own, which are given apart, and only where they were calculated and lie over 2% above the bands. The point group is that of the atoms within about 3 Å of the defect, to 0.05 Å. Modes that it makes degenerate are given as one, at their mean, since the cell's shape and its k-points can split them, and can lower the point group too. Wavenumbers are harmonic unless they're called anharmonic, and are for each element's commonest isotope. Whether a mode shows in infrared absorption or Raman scattering isn't calculated. A light atom's force constants and own wavenumbers are with every other atom held, along its three principal axes, and aren't lines of a spectrum. Its quartiles are those of the wavenumbers among which its kinetic energy along that axis is shared once all atoms move. Inside the host's bands these are rough, since they rest mostly on the perfect crystal's force constants, and are no sharp lines. A small v is a vacancy.", "structure_in_r²SCAN": {"shape": "One N lies 0.42 Å from a 4-fold site of O, with 1 Al at 1.92 Å and 3 Y at 2.32 to 2.38 Å. One Al lies on a 6-fold site of Y, with 3 O at 1.87 to 1.94 Å and 1 N at 1.92 Å. Those two atoms are 1.92 Å apart.", "point_group": "C1", "atoms_Å": {"N#1": "0.000 0.000 0.000", "Al#2": "0.869 -1.148 -1.265", "O#3": "2.080 -2.176 -0.285", "O#4": "2.066 -0.236 -2.374", "O#5": "0.005 -2.317 -2.550", "Y#6": "0.928 1.712 1.254", "Y#7": "-1.604 -1.191 1.247", "Y#8": "-1.641 1.398 -1.007", "O#9": "-0.859 0.563 -2.841", "O#10": "-0.848 -2.958 0.198"}, "largest_force_left_eV/Å": 0.007}, "electrons_in_r²SCAN": {"net_spin_μB": 0, "least_gap_within_one_spin_at_the_k_point_eV": 3.47, "energies_of_other_net_spins_above_it_unrelaxed_eV": {"2 μB": 3.65}}, "top_of_the_host's_phonon_bands_in_r²SCAN": "619 cm⁻¹, from the force constants of a perfect cell of 160 sites. Those lack the long-range field of the longest longitudinal optical waves, which may lie higher, or in a gap. Without that field a gap among the optical bands can also close, and a mode in it then isn't listed.", "local_modes": [{"r²SCAN_wavenumber_cm⁻¹": 651, "degeneracy": 1, "lies": "5% above the host's phonon bands, but so near them that the longest longitudinal optical waves, which the cell lacks, may reach it", "shares_of_its_kinetic_energy": {"N#1": 0.21, "O#9": 0.19, "O#10": 0.13, "Al#2": 0.09}, "moves_for_a_longest_of_1": {"N#1": "-0.50 0.63 0.59", "Al#2": "0.16 -0.18 -0.39", "O#3": "0.10 -0.13 0.21", "O#4": "-0.01 0.02 0.13", "Y#8": "0.02 -0.03 -0.08", "O#9": "-0.31 0.38 0.72", "O#10": "0.22 0.29 0.63"}, "changes_of_bonds_with_those_moves": {"Al#2–O#3": 0.24, "Al#2–O#4": -0.32, "N#1–Al#2": 1.43, "Al#2–O#5": -0.32, "N#1–Y#6": -0.59, "N#1–Y#7": -0.33, "N#1–Y#8": -0.47}, "direction_of_N#1's_move": "5° from a ⟨111⟩ direction", "isotopes_in_r²SCAN": [{"change": "¹⁵N in place of ¹⁴N at N#1", "wavenumber_cm⁻¹": 648, "shift_cm⁻¹": -3.2}], "by_method_cm⁻¹": {"r²SCAN": 651, "HSE06": 650, "PBEsol": 625, "RPBE": 641}, "methods'_range_as_%_of_their_mean": 4.0}], "modes_above_the_bands_on_the_defect's_other_atoms": [{"r²SCAN_wavenumber_cm⁻¹": 637, "atom_with_the_largest_share": "O (39%), 2.9 Å from the nearest light atom, with Y at 2.14 Å, Y at 2.16 Å and Y at 2.19 Å"}], "light_atoms_in_r²SCAN": [{"atom": "Al#2", "neighbours_Å": {"O#3": 1.867, "O#4": 1.869, "N#1": 1.917, "O#5": 1.94}, "principal_axes": [{"axis": "-0.65 0.39 0.66", "force_constant_eV/Å²": 17.9, "own_wavenumber_cm⁻¹": 424, "quartiles_cm⁻¹": [270, 400, 520]}, {"axis": "0.32 -0.65 0.69", "force_constant_eV/Å²": 15.3, "own_wavenumber_cm⁻¹": 393, "quartiles_cm⁻¹": [250, 340, 480]}, {"axis": "0.70 0.65 0.30", "force_constant_eV/Å²": 13.5, "own_wavenumber_cm⁻¹": 369, "quartiles_cm⁻¹": [270, 350, 420]}]}, {"atom": "N#1", "neighbours_Å": {"Al#2": 1.917, "Y#6": 2.317, "Y#7": 2.355, "Y#8": 2.379}, "principal_axes": [{"axis": "-0.37 0.72 0.59", "force_constant_eV/Å²": 16.3, "own_wavenumber_cm⁻¹": 563, "quartiles_cm⁻¹": [500, 620, 640]}, {"axis": "0.87 0.49 -0.05", "force_constant_eV/Å²": 10.2, "own_wavenumber_cm⁻¹": 445, "quartiles_cm⁻¹": [350, 430, 540]}, {"axis": "0.32 -0.50 0.81", "force_constant_eV/Å²": 9.01, "own_wavenumber_cm⁻¹": 418, "quartiles_cm⁻¹": [330, 400, 470]}]}], "bonds_by_method_Å": {"mean from Al#2 to O#3, O#4 and O#5": {"r²SCAN": 1.892, "HSE06": 1.898, "PBEsol": 1.913, "RPBE": 1.906}, "N#1–Al#2": {"r²SCAN": 1.917, "HSE06": 1.92, "PBEsol": 1.931, "RPBE": 1.922}}, "host_crystal": {"primitive_cell_Å": ["5.3045 5.3045 5.3045", "5.3045 -5.3045 -5.3045", "-5.3045 5.3045 -5.3045"], "supercell_matrices": {"80 sites": [[1, 0, 1], [0, 1, 1], [-1, -1, 0]]}}, "run_times": ["r²SCAN relaxation, force constants and local modes, in VASP, in the small cell (80 atoms): 5,527 s on 16 vCPUs (Intel Xeon).", "HSE06 relaxation and displacements, in VASP, in the small cell (80 atoms): 2,571 s on 32 vCPUs (AMD EPYC).", "PBEsol relaxation and displacements, in VASP, in the small cell (80 atoms): 755 s on 16 vCPUs (AMD EPYC).", "RPBE relaxation and displacements, in VASP, in the small cell (80 atoms): 441 s on 16 vCPUs (Intel Xeon).", "r²SCAN single point at another spin, in VASP, in the small cell (80 atoms): 515 s on 16 vCPUs (AMD EPYC)."]}